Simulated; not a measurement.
{"material": "amorphous Al₇₀Si₃₀ oxide", "family": "silicate, aluminate and oxynitride glasses", "design": {"Al": 70, "Mg": 0, "Sr": 0, "La": 0, "Y": 0, "Sc": 0, "Ta": 0, "Ti": 0, "nitrogen": 0}, "nominal_atomic_percent": {"Al": 26.41, "Si": 11.32, "O": 62.26}, "method": "One small cell of this glass, which a learned potential quenched from the melt. r²SCAN in the DFT code relaxed the atoms without spin, in a cell whose volume the potential had set, and HSE06 was run on the result. A gap lies between a cell's highest filled and lowest empty levels at Γ, so tail and defect states count. The formation energy is from the elements' crystals and O₂ and N₂ molecules, with no correction. The quench is many orders of magnitude faster than any real melt's, and the glass has no hydrogen or pores, so a deposited film may be denser or lighter. This composition may crystallise or unmix when it is really melted.", "check_against_measurements": "None of these values has been checked against measurements.", "atoms_in_the_cell": {"Al": 20, "O": 48, "Si": 9}, "shows_crystalline_order": false, "formation_energy_ev_per_atom": -3.028, "r2scan_gap_ev": 4.5, "hse06_gap_ev": 5.606, "relaxation": {"converged": true, "steps": 6, "energy_change_ev": -0.06, "largest_force_left_ev_per_angstrom": 0.016}, "structure_from_the_learned_potential": {"cubic_cell_side_angstrom": 9.873, "positions_angstrom": {"Al": [[2.316, 9.578, 2.864], [5.802, 8.602, 2.757], [7.206, 1.143, 4.495], [9.711, 4.376, 7.329], [6.024, 6.588, 4.548], [5.136, 3.438, 3.67], [9.853, 2.442, 4.98], [9.544, 0.135, 1.206], [7.595, 6.125, 1.854], [6.987, 1.222, 1.377], [3.292, 7.952, 4.752], [8.867, 3.165, 2.722], [9.845, 7.339, 9.476], [0.866, 7.28, 2.659], [7.481, 6.43, 7.297], [0.337, 4.909, 0.78], [2.873, 3.915, 9.498], [7.268, 8.365, 9.633], [1.898, 9.197, 8.711], [0.988, 9.56, 5.665]], "O": [[8.435, 7.466, 8.33], [7.926, 9.831, 0.484], [6.763, 0.271, 2.993], [6.914, 3.175, 9.631], [0.314, 8.002, 5.892], [3.227, 7.119, 6.284], [8.805, 1.758, 1.715], [2.459, 7.561, 3.257], [5.447, 1.036, 0.531], [6.505, 7.4, 6.13], [6.288, 8.796, 8.234], [5.736, 8.361, 0.911], [4.866, 0.04, 6.401], [9.786, 0.772, 4.977], [1.727, 3.836, 1.161], [2.476, 9.564, 4.697], [5.795, 2.476, 7.351], [5.589, 4.951, 4.366], [8.352, 7.279, 0.809], [0.879, 6.551, 1.054], [1.959, 1.326, 2.171], [3.369, 2.183, 6.31], [8.72, 5.676, 6.223], [8.195, 2.674, 4.291], [6.236, 2.978, 2.221], [0.081, 6.297, 3.903], [8.803, 4.704, 1.881], [5.573, 2.045, 4.79], [6.217, 5.387, 1.157], [2.167, 2.556, 8.686], [4.02, 9.458, 2.22], [6.556, 5.064, 7.817], [3.439, 3.303, 3.233], [1.173, 5.578, 6.435], [2.923, 5.246, 8.365], [1.544, 7.481, 8.301], [3.422, 9.358, 9.46], [0.854, 2.969, 6.451], [7.307, 0.04, 5.834], [0.706, 3.193, 3.478], [0.058, 5.053, 8.945], [6.996, 7.152, 3.163], [4.363, 3.715, 0.378], [1.614, 0.414, 7.259], [4.934, 7.95, 4.195], [8.378, 3.228, 7.4], [0.545, 9.039, 2.451], [0.479, 9.181, 9.718]], "Si": [[5.867, 3.874, 0.826], [6.908, 3.491, 8.003], [0.094, 6.486, 5.485], [6.257, 9.03, 6.663], [4.578, 9.585, 0.656], [2.079, 2.877, 2.531], [2.035, 2.05, 7.199], [2.337, 6.353, 7.382], [4.909, 1.676, 6.27]]}}, "structure_relaxed_by_dft": {"cubic_cell_side_angstrom": 9.873, "positions_angstrom": {"Al": [[2.32, 9.576, 2.862], [5.782, 8.6, 2.745], [7.167, 1.144, 4.476], [9.698, 4.377, 7.336], [6.03, 6.601, 4.549], [5.133, 3.461, 3.671], [9.86, 2.424, 4.983], [9.546, 0.131, 1.214], [7.591, 6.138, 1.848], [6.986, 1.222, 1.352], [3.289, 7.927, 4.744], [8.834, 3.166, 2.723], [9.838, 7.331, 9.472], [0.873, 7.274, 2.659], [7.466, 6.437, 7.303], [0.329, 4.91, 0.776], [2.892, 3.901, 9.503], [7.275, 8.374, 9.634], [1.908, 9.18, 8.715], [1.016, 9.547, 5.658]], "O": [[8.425, 7.472, 8.329], [7.939, 9.84, 0.474], [6.748, 0.279, 2.975], [6.925, 3.174, 9.631], [0.327, 7.997, 5.874], [3.228, 7.107, 6.289], [8.806, 1.76, 1.722], [2.462, 7.533, 3.259], [5.445, 1.038, 0.52], [6.495, 7.417, 6.142], [6.298, 8.843, 8.246], [5.75, 8.363, 0.907], [4.867, 0.06, 6.432], [9.848, 0.764, 4.935], [1.72, 3.835, 1.155], [2.498, 9.543, 4.693], [5.782, 2.498, 7.354], [5.621, 4.955, 4.38], [8.362, 7.286, 0.81], [0.879, 6.546, 1.048], [1.966, 1.333, 2.174], [3.36, 2.2, 6.315], [8.704, 5.676, 6.22], [8.201, 2.654, 4.306], [6.247, 2.986, 2.225], [0.065, 6.291, 3.899], [8.796, 4.699, 1.872], [5.547, 2.053, 4.788], [6.22, 5.386, 1.151], [2.174, 2.527, 8.708], [4.017, 9.441, 2.197], [6.562, 5.07, 7.846], [3.431, 3.338, 3.24], [1.16, 5.57, 6.438], [2.919, 5.218, 8.356], [1.544, 7.465, 8.303], [3.436, 9.364, 9.437], [0.846, 2.959, 6.469], [7.301, 0.067, 5.826], [0.687, 3.203, 3.481], [0.025, 5.057, 8.949], [6.994, 7.161, 3.162], [4.372, 3.698, 0.397], [1.616, 0.407, 7.258], [4.937, 7.956, 4.2], [8.371, 3.224, 7.391], [0.564, 9.034, 2.453], [0.491, 9.175, 9.723]], "Si": [[5.881, 3.87, 0.824], [6.909, 3.497, 8.005], [0.081, 6.483, 5.485], [6.261, 9.055, 6.678], [4.589, 9.579, 0.642], [2.072, 2.889, 2.539], [2.03, 2.041, 7.216], [2.336, 6.335, 7.385], [4.899, 1.687, 6.276]]}}, "run_times": ["a learned potential's quench at 7 K/ps in LAMMPS, 4 melts to a run, 4 runs (400 to 403 atoms): 4,822 to 4,927 s each on 4 vCPUs (AMD EPYC).", "a learned potential's quench of 6 small cells in LAMMPS (82 atoms): 160 s on 4 vCPUs (AMD EPYC).", "r²SCAN relaxation, 6 runs (77 to 82 atoms): 11 to 61 s each on 16 vCPUs (AMD EPYC, Intel Xeon).", "r²SCAN single point, 6 runs (77 to 82 atoms): 4 to 6 s each on 16 vCPUs (AMD EPYC, Intel Xeon).", "HSE06 single point, 6 runs (77 to 82 atoms): 12 to 13 s each on 16 vCPUs (AMD EPYC)."]}